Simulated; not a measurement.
{"formula": "Sr6Si2NCl", "space_group": "Fm-3m", "property": "effective masses", "method": {"name": "r²SCAN+rVV10 without spin–orbit coupling or phonons, as the bare bands' conductivity masses, averaged over each edge's carriers at 300 K", "program": "The DFT code and BoltzTraP2 26.3.1", "known_error": "In our tests against HSE06 with spin–orbit coupling, r²SCAN's mean masses were 8% off for the electrons of 12 semiconductors and 13% off for the holes of nine, which were mostly too light."}, "notes": ["The distance to the next band is the least at one k-point, among the states within 0.1 eV of the edge."], "caution": "The crystal's structure or ground state is in some doubt; see the notes after the results.", "values": {"electron_mass_mₑ": 0.17, "electron_density_of_states_mass_mₑ": 0.34, "effective_density_of_conduction_states_at_300_K_per_cm3": 4.9e+18, "conduction_bottom_at": "Γ", "distance_to_the_next_conduction_band_eV": 0.0, "hole_mass_mₑ": 0.11, "hole_density_of_states_mass_mₑ": 0.32, "effective_density_of_valence_states_at_300_K_per_cm3": 4.5e+18, "valence_top_at": "Γ", "distance_to_the_next_valence_band_eV": 0.0}, "structure": {"cell": {"a": 10.59}, "sites": [["Sr", "24e", 0.2339, 0, 0], ["Si", "8c", 0.25, 0.25, 0.25], ["N", "4a", 0, 0, 0], ["Cl", "4b", 0.5, 0.5, 0.5]], "relaxed_in": "r²SCAN+rVV10", "starting_structure": "a guess, made by putting other elements into a known structure and scaling its cell"}, "ground_state": {"method": "r²SCAN+rVV10", "program": "dft", "energy_above_hull_meV_per_atom": 153, "magnetic_order": "none"}, "notes_on_the_results": {"notes": ["Two bands meet at the conduction bottom, to within 5 meV.", "Three bands meet at the valence top, to within 5 meV.", "The remaining notes are on the crystal's structure and ground state.", "In r²SCAN+rVV10, a gap as narrow as this crystal's is often half the real one, or less."]}, "run_times": {"this_property": ["r²SCAN+rVV10 single point with band energies, 3 runs (10 atoms, 5×5×5 k-mesh): from 9 s (bands at 16 k-points) to 15 s (bands at 39 k-points) on 4 vCPUs (Intel Xeon), summing to 39 s.", "r²SCAN+rVV10 single point with band energies, 3 runs (10 atoms, 5×5×5 k-mesh): from 9 s (bands at 75 k-points) to 15 s (bands at 320 k-points) on 16 vCPUs (Intel Xeon), summing to 38 s.", "BoltzTraP2, band interpolation and Boltzmann transport (10 atoms, 8 bands, 148 irreducible k-points): 6 s on 4 vCPUs (AMD EPYC).", "Together these used 13 vCPU-minutes."]}}